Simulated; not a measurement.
{"formula": "Sc2NbC2", "space_group": "R-3m", "property": "plasma frequency and Fermi velocity", "method": {"name": "r²SCAN", "program": "The DFT code and BoltzTraP2 26.3.1", "known_error": "In our tests on 28 metals, its plasma frequencies missed the measured ones by 13% in the median and were mostly too high, most of all in the magnets Fe and FeSn, at 1.7 and 2.6 times the measured."}, "notes": ["BoltzTraP2 interpolated the bands from 319 irreducible k-points. The sums over the Fermi surface are at 300 K, without spin–orbit coupling. The plasma frequency is Drude's, unscreened. All electrons are taken to have one mean free path λ, which isn't calculated. Correlations that make electrons heavier are left out.", "These are the figures of the magnetic order that is given, and can change much with that order."], "caution": "The crystal's structure or ground state is in some doubt; see the notes after the results.", "values": {"plasma_frequency_eV": 3.79, "rms_fermi_velocity_1e5_m_per_s": 4.73, "resistivity_times_mean_free_path_1e-16_ohm_m2": 17.0, "lowest_plasma_frequency_eV": 2.05, "highest_plasma_frequency_eV": 4.41, "resistivity_times_mean_free_path_along_best_axis_1e-16_ohm_m2": 12.7, "resistivity_times_mean_free_path_along_worst_axis_1e-16_ohm_m2": 55.3}, "structure": {"cell": {"a": 3.231, "c": 24.425}, "sites": [["Sc", "6c", 0, 0, 0.2298], ["Nb", "3a", 0, 0, 0], ["C", "6c", 0, 0, 0.3862]], "relaxed_in": "r²SCAN", "starting_structure": "a guess, made by putting other elements into another crystal's structure, and relaxing or resizing it with learned potentials"}, "ground_state": {"method": "r²SCAN", "program": "dft", "energy_above_hull_meV_per_atom": 23, "magnetic_order": "antiferromagnetic"}, "notes_on_the_results": {"notes": ["The plasma frequency is 4.41 eV in the ab plane and 2.05 along c, with a root mean square of 3.79. On their own k-mesh, these sums have 0.36 states per eV and atom at the Fermi level.", "The resistivity times λ is 12.7 × 10⁻¹⁶ Ω m² in the ab plane and 55.3 along c, with a harmonic mean of 17.0.", "The remaining notes are on the crystal's structure and ground state.", "The crystal lies 23 meV per atom above another structure of this formula, one from our own calculations in space group P-3m1.", "Only some starts reach its moments, and DFT often gives such a metal moments that the real one lacks, so this one's may not be real."]}, "run_times": {"this_property": ["r²SCAN single point with band energies (5 atoms, 1,250 k-points, bands at 112 k-points, spin-polarised): 39 s on 4 vCPUs (AMD EPYC).", "r²SCAN single point with band energies, 2 runs (5 atoms, 1,250 k-points, spin-polarised): 17 s (bands at 320 k-points) and 19 s (bands at 319 k-points) on 16 vCPUs (AMD EPYC).", "BoltzTraP2, band interpolation and Boltzmann transport, 2 runs (5 atoms, 4 bands): 4 s (112 irreducible k-points) and 5 s (319 irreducible k-points) on 4 vCPUs (AMD EPYC).", "Together these used 13 vCPU-minutes."]}}